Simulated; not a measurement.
{"property": "cleavage with guests", "host": "Mo", "host_structure": "bcc", "plane": "(1 0 0)", "guest": "Pd on Mo sites", "coverage": "2.52 per nm², which is 1 in 4 of the plane's own cells", "series": ["The cleavage of bcc Mo on (1 0 0), with guests on Mo sites, 1 in 4 cells", "The cleavage of bcc Mo on (1 0 0), with Pd on Mo sites"], "definition": "The guests lie in an ordered sheet at the cut. The work of separation is the energy to part the crystal at a cut, per unit area, and so is the sum of the two new faces' energies. The rigid one moves the two sides apart with no atom relaxed, and the traction is its slope with the opening. The relaxed work's change for each guest is the guest's energy on the new face less that in the crystal, which is the segregation energy in Rice and Wang's theory of embrittlement. A negative one weakens the crystal. The number of guests is fixed, as in a fast fracture, and every cell is neutral. The relaxed work takes them from their lowest form in the crystal to their lowest on a face, and the rigid one parts the crystal as it has relaxed around them. The rigid values are those of one cut. The cut one layer further along, or one that leaves the guests on the other half, can be weaker. Other defects of the same atoms in the crystal, such as an interstitial guest beside a vacancy, weren't searched, and may be lower. The z axis is the plane's normal, so a slab's upper face is (1 0 0).", "method": "r²SCAN in VASP 6.6.1 (a patched build), on 40 sites that are 15.8 Å thick, in a cell of 6.30 × 6.30 Å, with about 12.5 Å of vacuum once they're apart. The learned potential PET-MAD ranked the plane's cuts, of which r²SCAN's lowest was taken, and searched the clean faces for a reconstruction in this cell. It then relaxed the guest from the faces' outermost Mo sites, and from each sort of Mo site in the crystal, in 22 relaxations. r²SCAN relaxed the lowest forms, and every value and structure here is DFT's. In the crystal the plane's lattice and the cell's lean were held, and its height relaxed on the coarser mesh, so the traction at no opening isn't quite zero. Moments were tried with the guest in the crystal and on a face. In the guest's relaxations, the host's own atoms were given moments only on a face whose clean form has some. Proposed forms in which a layer peels off, or a whole dense plane of a clean face slides onto other sites, were left out, since in a metastable crystal they begin another phase. The slab's middle, with 8 of its atoms, was held as in the crystal. The rest was relaxed on 18 k-points, and the energy is on 49 k-points, with Methfessel–Paxton smearing of 0.16 eV and, where its faces differ, a dipole correction. A relaxation had that only if the slab has a gap and its two vacuum levels differ by over 1 eV. The closed cell has the same points in the plane, and its cut was opened by lengthening its third vector, with fewer points along that as it opens, which can move the curve's tail by up to 3% of the work. All values are from plane waves to 600 eV and the PAW datasets Mo_sv_GW and Pd_sv_GW. Stresses were corrected for the basis's Pulay stress. Moments, parallel on each face, were tried on any d elements among the atoms that lose bonds. A magnetic state is given if it's over 4 meV lower, so where moments are just setting in, a traction can be too high by a few per cent of the peak. PBEsol, RPBE and r²SCAN+rVV10 repeated the key energies, and the traction at r²SCAN's peak, as single points on its structures, strained to their own lattices, but for r²SCAN+rVV10, which is on r²SCAN's. The other functionals had the starting moments of r²SCAN's magnetic states, and tried no others. Bader's charges are from critic2. Neighbours are listed out to 3.33 Å, or to 1.22 times the nearest one's distance if that is more, and gaps are those on the k-mesh. There is no spin–orbit coupling, zero-point motion or temperature.", "known_errors": "On the cases calculated so far, the main method missed its check against published measurements, most of them taken from abstracts or at second hand: against solutes' measured enthalpies of segregation to elements' surfaces, the sign was right in 63 of 69. The size was off by 85% (0.33 eV) at the median of 30, and typically 1.7 times the measured one, and the order was right in 87% of the pairs whose measurements differ by over 30%. In a few tests, a finer k-mesh, a thicker slab or single points in a second code, our DFT code, moved a guest's change in the relaxed work by about 0.01 eV, or under 1% of its cell's work. A harder search of 9 random cases moved none by over 0.01 eV. Those forms are included, but a face, or a guest on a site, may have a lower one too. The changes in the rigid work and the traction depend far more on the guest's form, and on how it lies to the cut: with N in AlN, two equally low forms give the first as 0.0 and −1.0 eV. ", "doubts": ["Some of these results are doubtful; see the notes after them."], "change_in_the_relaxed_work_eV_per_guest": {"r2SCAN": -2.39, "PBEsol": -2.35, "RPBE": -2.33, "r2SCAN+rVV10": -2.38}, "agreement_on_that_change": "The methods agree on the sign. They span 0.06 eV, or 3% of their mean size.", "change_in_the_relaxed_work_percent": {"r2SCAN": -14.1, "PBEsol": -13.5, "RPBE": -15.5, "r2SCAN+rVV10": -12.8}, "change_in_the_rigid_work_eV_per_guest": {"r2SCAN": -2.51, "PBEsol": -2.35, "RPBE": -2.42, "r2SCAN+rVV10": -2.5}, "change_in_the_peak_traction_percent": {"r2SCAN": -13.0, "PBEsol": -11.5, "RPBE": -13.6, "r2SCAN+rVV10": -12.4}, "agreement_on_the_traction's_change": "The methods agree on the sign. They span 2.1 percentage points, or 17% of their mean size.", "relaxed_work_of_separation_J_per_m2": {"with_guests": {"r2SCAN": 5.84, "PBEsol": 6.12, "RPBE": 5.03, "r2SCAN+rVV10": 6.52}, "clean": {"r2SCAN": 6.81, "PBEsol": 7.08, "RPBE": 5.96, "r2SCAN+rVV10": 7.48}}, "peak_traction_GPa": {"with_guests": {"r2SCAN": 37.3, "PBEsol": 37.3, "RPBE": 32.1, "r2SCAN+rVV10": 39.1}, "clean": {"r2SCAN": 42.9, "PBEsol": 42.2, "RPBE": 37.1, "r2SCAN+rVV10": 44.6}}, "cut": {"bonds_broken_in_the_cell": "16 Mo–Mo of 2.73 Å, 8 Mo–Mo of 3.15 Å", "outermost_atoms": "4 Mo on both faces", "gap_between_its_atomic_planes_ang": 1.58}, "perfect_crystal_r2SCAN": {"space_group": "Im-3m (229)", "conventional_cell_to_which_the_indices_refer": {"a_ang": 3.151}, "atoms": [{"element": "Mo", "neighbours_ang": "8 Mo at 2.729, 6 Mo at 3.151", "bader_charge_e": 0.0}]}, "guest_in_the_crystal_r2SCAN": {"distance_from_the_cut's_middle_ang": 0.8, "neighbours_ang": "8 Mo at 2.774, 2 Mo at 3.092, 4 Mo at 3.151", "bader_charge_e": -0.86, "expansion_along_the_normal_ang": -0.01, "starts_on_the_coarser_mesh": [{"start": "one of the search's", "ended": "as the one given"}], "structure": {"cell_ang": [[6.303, 0.0, 0.0], [0.0, 6.303, 0.0], [0.0, 0.0, 15.744]], "atoms_ang": ["Mo 1.548 -1.548 0.809", "Mo 3.151 -3.151 2.305", "Mo 4.725 -4.725 3.935", "Mo 6.303 -6.303 5.513", "Mo 7.879 -7.879 7.085", "Mo 9.454 -9.454 8.675", "Mo 11.028 -11.028 10.235", "Mo 12.606 -12.606 11.781", "Mo 14.153 -14.153 13.360", "Mo 1.548 1.548 0.809", "Mo 3.151 0.000 2.362", "Mo 4.725 -1.578 3.935", "Mo 6.303 -3.151 5.513", "Mo 7.879 -4.727 7.085", "Mo 9.454 -6.303 8.657", "Mo 11.028 -7.881 10.235", "Mo 12.606 -9.454 11.808", "Mo 14.153 -11.058 13.360", "Mo 15.757 -12.606 14.957", "Mo 4.755 -1.548 0.809", "Mo 6.303 -3.151 2.362", "Mo 7.881 -4.725 3.935", "Mo 9.454 -6.303 5.513", "Mo 11.030 -7.879 7.085", "Mo 12.606 -9.454 8.657", "Mo 14.183 -11.028 10.235", "Mo 15.757 -12.606 11.808", "Mo 17.361 -14.153 13.360", "Mo 18.908 -15.757 14.957", "Mo 4.755 1.548 0.809", "Mo 6.303 0.000 2.389", "Mo 7.881 -1.578 3.935", "Mo 9.454 -3.151 5.495", "Mo 11.030 -4.727 7.085", "Mo 12.606 -6.303 8.656", "Mo 14.183 -7.881 10.235", "Mo 15.757 -9.454 11.865", "Mo 17.361 -11.058 13.360", "Mo 18.908 -12.606 14.957", "Pd 15.757 -15.757 14.957"]}}, "guest_on_a_face_r2SCAN": {"face": "upper", "height_over_the_host's_outermost_atom_ang": 0.08, "neighbours_ang": "4 Mo at 2.682, 1 Mo at 3.028, 4 Mo at 3.152", "bader_charge_e": -0.74, "work_function_eV": {"upper_face": 3.76, "lower_face": 3.97}, "starts_on_the_coarser_mesh": [{"start": "one of the search's", "ended": "as the one given"}], "structure": {"cell_ang": [[6.303, 0.0, 0.0], [0.0, 6.303, 0.0], [0.0, 0.0, 26.7]], "atoms_ang": ["Mo 1.743 -1.403 6.366", "Mo 3.141 -3.162 7.794", "Mo 4.729 -4.724 9.409", "Mo 6.302 -6.304 10.968", "Mo 7.879 -7.879 12.553", "Mo 9.454 -9.454 14.128", "Mo 11.028 -11.030 15.732", "Mo 12.606 -12.606 17.234", "Mo 14.153 -14.150 18.900", "Mo 1.405 1.405 6.367", "Mo 3.162 0.008 7.796", "Mo 4.724 -1.579 9.409", "Mo 6.303 -3.152 10.964", "Mo 7.879 -4.727 12.553", "Mo 9.454 -6.303 14.128", "Mo 11.029 -7.880 15.733", "Mo 12.606 -9.453 17.255", "Mo 14.152 -11.060 18.902", "Mo 15.759 -12.599 20.246", "Mo 4.557 -1.746 6.368", "Mo 6.311 -3.142 7.796", "Mo 7.877 -4.729 9.409", "Mo 9.454 -6.303 10.964", "Mo 11.030 -7.879 12.553", "Mo 12.606 -9.454 14.128", "Mo 14.185 -11.026 15.733", "Mo 15.758 -12.606 17.255", "Mo 17.363 -14.152 18.902", "Mo 18.915 -15.755 20.246", "Mo 4.900 1.743 6.366", "Mo 6.295 -0.008 7.803", "Mo 7.882 -1.574 9.409", "Mo 9.453 -3.153 10.956", "Mo 11.030 -4.727 12.553", "Mo 12.606 -6.303 14.128", "Mo 14.182 -7.881 15.732", "Mo 15.757 -9.455 17.300", "Mo 17.364 -11.059 18.900", "Mo 18.900 -12.615 20.243", "Pd 15.759 -15.755 20.328"]}}, "clean_slab_r2SCAN": {"work_function_eV": 3.97, "largest_move_from_the_crystal's_sites_ang": 0.27, "gain_over_the_plane's_own_cell_by_reconstructing_J_per_m2": 0.15}, "rigid_opening_with_guests_r2SCAN": {"columns": ["opening_ang", "energy_J_per_m2", "traction_GPa", "largest_moment_muB"], "rows": ["0 | 0.0 | 0.21 | –", "0.25 | 0.352 | 25.7 | –", "0.45 | 0.969 | 34.7 | –", "0.65 | 1.698 | 37.3 | –", "0.9 | 2.612 | 35.1 | –", "1.4 | 4.135 | 25.3 | –", "2.2 | 5.518 | 11.3 | 0.78", "apart | 6.56 | – | 0.86"]}, "rigid_opening_clean_r2SCAN": {"columns": ["opening_ang", "energy_J_per_m2", "traction_GPa", "largest_moment_muB"], "rows": ["0 | 0.0 | -0.46 | –", "0.25 | 0.418 | 31.0 | –", "0.45 | 1.153 | 40.9 | –", "0.65 | 2.0 | 42.9 | –", "0.9 | 3.052 | 40.6 | –", "1.4 | 4.792 | 29.3 | –", "2.2 | 6.391 | 12.4 | 0.62", "apart | 7.573 | – | 0.74"]}, "notes_on_the_results": {"doubts": ["From either of two starts, a single point for PBEsol's value kept under half the moments of the state that it repeats, so it may be another magnetic state's.", "From either of two starts, a single point for RPBE's value kept under half the moments of the state that it repeats, so it may be another magnetic state's.", "r²SCAN gave the host's atoms at the faces moments of up to 0.86 μB, though the crystal isn't a magnet. It tends to overstate metals' magnetism."]}, "run_times": ["r²SCAN relaxation of the crystal, in VASP (1 atoms): 178 s on 16 vCPUs (AMD EPYC).", "a search of cuts and their faces on the learned potential PET-MAD (10 atoms): 68 s on 16 vCPUs (Intel Xeon).", "r²SCAN relaxation of a slab, in VASP (10 atoms): 504 s on 16 vCPUs (AMD EPYC).", "r²SCAN trial of moments, in VASP (10 atoms): 2,384 s on 16 vCPUs (AMD EPYC).", "r²SCAN relaxation of a slab, from a shake, in VASP (10 atoms): 1,091 s on 16 vCPUs (AMD EPYC).", "a search of faces in a wider cell on the learned potential PET-MAD (40 atoms): 252 s on 16 vCPUs (Intel Xeon).", "r²SCAN relaxation of a slab, in VASP, 3 runs (40 atoms): 1,081 to 8,045 s each on 32 vCPUs (AMD EPYC).", "r²SCAN trial of moments, in VASP, 3 runs (40 atoms): 3,546 to 6,161 s each on 32 vCPUs (AMD EPYC).", "r²SCAN relaxation of a slab, from a shake, in VASP (40 atoms): 6,433 s on 32 vCPUs (AMD EPYC).", "a search of a guest's sites on the learned potential PET-MAD (40 atoms): 84 s on 16 vCPUs (AMD EPYC).", "r²SCAN single point of the closed cell, in VASP, 3 runs (40 atoms): 1,000 to 1,833 s each on 32 vCPUs (AMD EPYC).", "r²SCAN single point of a slab, in VASP, 4 runs (40 atoms): 3,921 to 6,102 s each on 32 vCPUs (AMD EPYC, Intel Xeon).", "r²SCAN single point of a partly opened cut, in VASP, 12 runs (40 atoms): 1,356 to 6,706 s each on 32 vCPUs (AMD EPYC, Intel Xeon).", "PBEsol relaxation of the crystal, in VASP (1 atoms): 78 s on 16 vCPUs (AMD EPYC).", "PBEsol single point of the closed cell, in VASP, 2 runs (40 atoms): 829 to 855 s each on 32 vCPUs (AMD EPYC, Intel Xeon).", "PBEsol single point of a slab, in VASP, 6 runs (40 atoms): 1,521 to 5,333 s each on 32 vCPUs (AMD EPYC).", "PBEsol single point of a partly opened cut, in VASP, 2 runs (40 atoms): 907 to 1,404 s each on 32 vCPUs (Intel Xeon).", "RPBE relaxation of the crystal, in VASP (1 atoms): 36 s on 16 vCPUs (AMD EPYC).", "RPBE single point of the closed cell, in VASP, 2 runs (40 atoms): 942 to 1,058 s each on 32 vCPUs (AMD EPYC, Intel Xeon).", "RPBE single point of a slab, in VASP, 6 runs (40 atoms): 1,734 to 5,102 s each on 32 vCPUs (AMD EPYC, Intel Xeon).", "RPBE single point of a partly opened cut, in VASP, 2 runs (40 atoms): 847 to 1,264 s each on 32 vCPUs (AMD EPYC).", "r²SCAN+rVV10 single point of the closed cell, in VASP, 2 runs (40 atoms): 1,224 to 1,639 s each on 32 vCPUs (AMD EPYC).", "r²SCAN+rVV10 single point of a slab, in VASP, 4 runs (40 atoms): 1,966 to 3,618 s each on 32 vCPUs (AMD EPYC).", "r²SCAN+rVV10 single point of a partly opened cut, in VASP, 2 runs (40 atoms): 1,426 to 1,623 s each on 32 vCPUs (AMD EPYC).", "r²SCAN relaxation of the crystal with its guest, in VASP (40 atoms): 3,086 s on 32 vCPUs (AMD EPYC)."]}